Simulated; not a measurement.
{"material": "P6₃/mmc WSe₂(0001) on C2/c SnNb₂O₆(100)", "family": "junctions of semiconductors and insulators", "design": {"substrate": "SnNb2O6", "film": "WSe2", "fit": 1}, "method": "One abrupt interface between two stoichiometric slabs in vacuum, at 0 K, with the film strained to the substrate. Indices are on the axes of each space group's standard setting. Each crystal was relaxed beforehand in r²SCAN+rVV10 in VASP. The learned potential PET-MAD ranked its faces and endings, and with D3 chose the arrangement, and but for magnetic metals and some other magnets set the film's thinning and inner displacements and each slab's far face, which DFT holds as they are. r²SCAN+rVV10 in our DFT code (PAW, 480 eV, dipole correction) relaxed up to 6 Å on each side of the interface, and the same atoms of each slab alone, for up to three pairs of endings. The values are those of the pair with the highest work of separation less the cost of its two cuts, which is the potential's less what the bare slabs gain in DFT. Band edges are those of the unstrained bulk crystals in HSE06, plus any spin–orbit shift from r²SCAN in VASP, lined up by the atoms' potentials in each slab's middle, and followed to the interface along any field there.", "check_against_measurements": {"summary": "The valence offsets were compared with published measurements on 103 pairs, whatever face was measured, and the conduction offsets on 40, many of them derived from measured gaps. They were 0.91 and 0.93 eV off (root mean square). Half of the valence offsets were within 0.38 eV, but 19 missed by over 1 eV, and the worst by 3.9 eV. Sorted afterwards, those with a face that is said to be made neutral by a partly filled plane, or with a warning of a field, did no better than predicting no change, and those with a gap of over 6 eV were about 1.2 eV off. The work and the dipole are unchecked. About a fifth of the library was added after this comparison: most of its magnets, ordered alloys and semimetals, every crystal of over 24 atoms, and those with Pr, Nd or a noble gas.", "properties": {"valence offset": {"bar": "missed, with a mean error in a change of 0.92 eV, against a bar of 0.35 and 1.76 for predicting no change", "least_change_taken_as_resolved": "0.95 eV"}, "conduction offset": {"bar": "missed, with a mean error in a change of 0.70 eV, against a bar of 0.35 and 1.42 for predicting no change", "least_change_taken_as_resolved": "0.95 eV"}}}, "known_limit": "Our DFT code often warns that a k-mesh, which is shifted off Γ, lacks the crystal's symmetry. For 107 bulk crystals with that warning, the HSE06 gaps were within 0.1 eV of VASP's. Its effect on the slabs is untested.", "warnings": ["Nothing tests how far the two crystals would react in time, or whether this interface could be grown. Other faces, endings or oxygen contents can give very different values."], "caution": "Some of these results are doubtful; see the notes after them.", "substrate": {"formula": "SnNb2O6", "space_group": "C2/c", "lattice_lengths_A": [17.081, 4.876, 5.55], "face": "(100)", "cells_in_the_ending": 1, "outer_planes_before_relaxing": "Sn, O₂ at 1.2 Å, O₂ at 2.4 Å, Nb₂ at 2.9 Å (the cut goes through a plane of Sn₂, and leaves it partly filled, with Sn)", "on_the_relaxed_bare_face": "each element's outermost atom lies at a depth of 0.0 Å for Sn, 0.8 Å for O and 2.4 Å for Nb", "hse06_gap_eV": 2.48, "r2scan_rvv10_gap_without_spin_orbit_coupling_eV": 1.91, "spin_orbit_coupling_included": true, "bare_ionisation_energy_eV": 5.57, "bare_electron_affinity_eV": 3.09}, "film": {"formula": "WSe2", "space_group": "P6_3/mmc", "lattice_lengths_A": [3.299, 3.299, 13.083], "face": "(0001)", "cells_in_the_ending": 1, "outer_planes_before_relaxing": "Se, W at 1.7 Å", "on_the_relaxed_bare_face": "each element's outermost atom lies at a depth of 0.0 Å for Se and 1.7 Å for W", "note": "The lattice lengths are the unstrained crystal's, and the bare levels the strained film's.", "hse06_gap_eV": 1.42, "r2scan_rvv10_gap_without_spin_orbit_coupling_eV": 1.12, "spin_orbit_coupling_included": true, "bare_ionisation_energy_eV": 5.01, "bare_electron_affinity_eV": 3.59}, "fit": "6 cells of WSe₂(0001) on 2 of SnNb₂O₆(100), with [1-100] along [001], in 54.1 Å² and 180 atoms; the film is strained by −1.5% and −2.9% in the plane and +1.5% along its normal", "values": {"valence_offset_eV": 0.56, "conduction_offset_eV": -0.51, "work_of_separation_J_per_m2": 0.22, "shortest_distance_across_A": 3.53, "interface_dipole_eV": -0.01, "alignment": "straddling (type I), with the lower conduction edge in WSe₂ and the higher valence edge in WSe₂"}, "standard_errors": {}, "definitions": {"valence_offset_eV": "The film's valence edge less the substrate's.", "conduction_offset_eV": "The film's conduction edge less the substrate's.", "work_of_separation_J_per_m2": "The energy to part the interface into two relaxed slabs, with the film still strained.", "shortest_distance_across_A": "The shortest distance between an atom of the substrate and one of the film.", "interface_dipole_eV": "How far joining raises the film's levels against the substrate's, from where a common vacuum level puts them."}, "search": ["the learned potential PET-MAD, with D3's dispersion, relaxed 32 placings, and has a work of separation of 0.29 J/m² for this one", "SnNb₂O₆ ends, before relaxing and in one cell of its face, in Sn, O₂ at 1.2 Å, O₂ at 2.4 Å, Nb₂ at 2.9 Å (the cut goes through a plane of Sn₂, and leaves it partly filled, with Sn)", "WSe₂ ends, before relaxing and in one cell of its face, in Se, W at 1.7 Å"], "other_endings": [], "bonding": "shortest distance across 3.53 Å (Se–Sn, the film's atom first); contacts within 1.17 times their covalent radii and 0.7 Å of both atoms' shortest: none", "structure": {"cell_A": [[0.0, 5.55, 0.0], [-9.753, 0.0, 0.0], [0.0, 0.0, 64.8]], "symbols": "Sn O O O O Nb Nb O O O O Nb Nb O O O O Sn Sn O O O O Nb Nb O O O O Nb Nb O O O O Sn Sn O O O O Nb Nb O O O O Nb Nb O O O O Sn Sn O O O O Nb Nb O O O O Nb Nb O O O O Sn Sn O O O O Nb Nb O O O O Nb Nb O O O O Sn Sn O O O O Nb Nb O O O O Nb Nb O O O O Sn Se W Se Se W Se Se W Se Se W Se Se W Se Se W Se Se W Se Se W Se Se W Se Se W Se Se W Se Se W Se Se W Se Se W Se Se W Se Se W Se Se W Se Se W Se Se W Se Se W Se Se W Se Se W Se Se W Se Se W Se", "substrate_atoms": 108, "positions_from_the_learned_potential_A": [[-3.87, 0.71, 6.83], [-2.9, 4.57, 7.6], [-2.26, 1.7, 7.72], [-4.77, 2.81, 8.77], [-0.08, 0.15, 8.68], [-3.61, 4.15, 9.24], [-1.34, 1.46, 9.27], [-2.69, 0.39, 10.16], [-2.16, 3.18, 10.13], [-4.62, 4.39, 11.14], [-0.28, 1.6, 11.2], [-3.71, 0.62, 12.04], [-1.17, 3.4, 12.04], [-2.64, 2.05, 12.5], [-2.24, 4.83, 12.5], [-4.49, 0.19, 13.7], [-0.39, 2.97, 13.7], [-1.14, 1.09, 14.93], [-3.74, 3.86, 14.93], [-0.39, 4.76, 16.17], [-4.49, 1.98, 16.17], [-2.24, 2.9, 17.37], [-2.64, 0.12, 17.37], [-1.17, 4.33, 17.82], [-3.71, 1.55, 17.82], [-0.31, 0.59, 18.67], [-4.57, 3.37, 18.67], [-2.13, 4.51, 19.73], [-2.75, 1.73, 19.73], [-1.27, 0.77, 20.58], [-3.61, 3.55, 20.58], [-0.2, 2.2, 21.04], [-4.67, 4.98, 21.04], [-2.05, 0.34, 22.23], [-2.83, 3.12, 22.23], [-3.58, 1.24, 23.47], [-1.3, 4.01, 23.47], [-2.83, 4.91, 24.71], [-2.05, 2.13, 24.71], [-4.67, 3.05, 25.91], [-0.2, 0.27, 25.91], [-3.6, 4.46, 26.37], [-1.28, 1.68, 26.36], [-2.71, 0.72, 27.26], [-2.15, 3.49, 27.21], [-4.6, 4.69, 28.26], [-0.31, 1.89, 28.28], [-3.7, 0.94, 29.2], [-1.08, 3.63, 29.11], [-2.63, 2.37, 29.68], [-2.3, 5.0, 29.65], [-4.36, 0.43, 30.82], [-0.23, 3.37, 30.71], [-3.37, 4.17, 31.45], [-8.75, 0.71, 6.83], [-7.78, 4.57, 7.6], [-7.14, 1.7, 7.72], [-9.64, 2.81, 8.77], [-4.96, 0.15, 8.68], [-8.49, 4.15, 9.24], [-6.22, 1.46, 9.27], [-7.57, 0.39, 10.16], [-7.04, 3.18, 10.13], [-9.5, 4.39, 11.14], [-5.16, 1.6, 11.2], [-8.58, 0.62, 12.04], [-6.05, 3.4, 12.04], [-7.52, 2.05, 12.5], [-7.11, 4.83, 12.5], [-9.37, 0.19, 13.7], [-5.26, 2.97, 13.7], [-6.02, 1.09, 14.93], [-8.61, 3.86, 14.93], [-5.26, 4.76, 16.17], [-9.37, 1.98, 16.17], [-7.11, 2.9, 17.37], [-7.52, 0.12, 17.37], [-6.05, 4.33, 17.82], [-8.58, 1.55, 17.82], [-5.18, 0.59, 18.67], [-9.45, 3.37, 18.67], [-7.01, 4.51, 19.73], [-7.62, 1.73, 19.73], [-6.14, 0.77, 20.58], [-8.48, 3.55, 20.58], [-5.08, 2.2, 21.04], [-9.55, 4.98, 21.04], [-6.93, 0.34, 22.23], [-7.7, 3.12, 22.23], [-8.46, 1.24, 23.47], [-6.17, 4.01, 23.47], [-7.7, 4.91, 24.71], [-6.93, 2.13, 24.71], [-9.55, 3.05, 25.91], [-5.08, 0.27, 25.91], [-8.47, 4.46, 26.37], [-6.16, 1.68, 26.36], [-7.58, 0.72, 27.26], [-7.02, 3.49, 27.2], [-9.47, 4.69, 28.25], [-5.18, 1.89, 28.29], [-8.58, 0.95, 29.18], [-5.97, 3.63, 29.11], [-7.5, 2.36, 29.66], [-7.19, 5.01, 29.66], [-9.25, 0.48, 30.81], [-5.14, 3.34, 30.71], [-8.26, 4.27, 31.49], [-9.26, 1.79, 57.97], [-7.64, 0.87, 56.28], [-9.27, 1.79, 54.59], [-7.64, 0.86, 51.28], [-9.26, 1.78, 49.58], [-7.64, 0.86, 47.89], [-9.26, 1.79, 44.64], [-7.63, 0.87, 42.95], [-9.26, 1.79, 41.25], [-7.64, 2.7, 38.02], [-9.27, 3.62, 36.34], [-7.64, 2.69, 34.65], [-2.76, 1.79, 57.97], [-1.14, 0.87, 56.28], [-2.76, 1.79, 54.59], [-1.14, 0.86, 51.28], [-2.76, 1.78, 49.58], [-1.14, 0.86, 47.89], [-2.76, 1.79, 44.64], [-1.13, 0.87, 42.95], [-2.76, 1.79, 41.25], [-1.14, 2.7, 38.02], [-2.76, 3.62, 36.33], [-1.14, 2.7, 34.64], [-1.14, 4.57, 57.97], [-9.27, 3.65, 56.28], [-1.14, 4.57, 54.59], [-9.26, 3.63, 51.28], [-1.14, 4.55, 49.58], [-9.26, 3.64, 47.89], [-1.13, 4.56, 44.64], [-9.26, 3.64, 42.95], [-1.13, 4.56, 41.25], [-9.27, 5.47, 38.02], [-1.14, 0.85, 36.34], [-9.27, 5.48, 34.65], [-6.01, 1.79, 57.97], [-4.39, 0.87, 56.28], [-6.02, 1.79, 54.59], [-4.39, 0.86, 51.28], [-6.01, 1.78, 49.58], [-4.39, 0.86, 47.89], [-6.01, 1.79, 44.64], [-4.38, 0.87, 42.95], [-6.01, 1.79, 41.25], [-4.39, 2.7, 38.02], [-6.01, 3.62, 36.34], [-4.39, 2.7, 34.65], [-4.39, 4.57, 57.97], [-2.76, 3.65, 56.28], [-4.39, 4.57, 54.59], [-2.76, 3.63, 51.28], [-4.39, 4.55, 49.58], [-2.76, 3.64, 47.89], [-4.38, 4.56, 44.64], [-2.76, 3.64, 42.95], [-4.38, 4.56, 41.25], [-2.76, 5.48, 38.02], [-4.39, 0.84, 36.34], [-2.76, 5.49, 34.65], [-7.64, 4.57, 57.97], [-6.02, 3.65, 56.28], [-7.64, 4.57, 54.59], [-6.01, 3.63, 51.28], [-7.64, 4.55, 49.58], [-6.01, 3.64, 47.89], [-7.63, 4.56, 44.64], [-6.01, 3.64, 42.95], [-7.63, 4.56, 41.25], [-6.01, 5.47, 38.03], [-7.64, 0.84, 36.34], [-6.01, 5.47, 34.64]], "relaxed_positions_A": [[-3.87, 0.71, 6.83], [-2.9, 4.57, 7.6], [-2.26, 1.7, 7.72], [-4.77, 2.81, 8.77], [-0.08, 0.15, 8.68], [-3.61, 4.15, 9.24], [-1.34, 1.46, 9.27], [-2.69, 0.39, 10.16], [-2.16, 3.18, 10.13], [-4.62, 4.39, 11.14], [-0.28, 1.6, 11.2], [-3.71, 0.62, 12.04], [-1.17, 3.4, 12.04], [-2.64, 2.05, 12.5], [-2.24, 4.83, 12.5], [-4.49, 0.19, 13.7], [-0.39, 2.97, 13.7], [-1.14, 1.09, 14.93], [-3.74, 3.86, 14.93], [-0.39, 4.76, 16.17], [-4.49, 1.98, 16.17], [-2.24, 2.9, 17.37], [-2.64, 0.12, 17.37], [-1.17, 4.33, 17.82], [-3.71, 1.55, 17.82], [-0.31, 0.59, 18.67], [-4.57, 3.37, 18.67], [-2.13, 4.51, 19.73], [-2.75, 1.73, 19.73], [-1.27, 0.77, 20.58], [-3.61, 3.55, 20.58], [-0.2, 2.2, 21.04], [-4.67, 4.98, 21.04], [-2.05, 0.34, 22.23], [-2.83, 3.12, 22.23], [-3.58, 1.24, 23.47], [-1.3, 4.01, 23.47], [-2.83, 4.91, 24.71], [-2.05, 2.13, 24.71], [-4.67, 3.05, 25.91], [-0.2, 0.27, 25.91], [-3.6, 4.47, 26.37], [-1.28, 1.69, 26.36], [-2.71, 0.72, 27.26], [-2.15, 3.49, 27.2], [-4.6, 4.68, 28.25], [-0.31, 1.89, 28.27], [-3.7, 0.94, 29.19], [-1.09, 3.64, 29.09], [-2.64, 2.37, 29.68], [-2.3, 5.0, 29.66], [-4.37, 0.42, 30.8], [-0.24, 3.35, 30.68], [-3.39, 4.17, 31.45], [-8.75, 0.71, 6.83], [-7.78, 4.57, 7.6], [-7.14, 1.7, 7.72], [-9.64, 2.81, 8.77], [-4.96, 0.15, 8.68], [-8.49, 4.15, 9.24], [-6.22, 1.46, 9.27], [-7.57, 0.39, 10.16], [-7.04, 3.18, 10.13], [-9.5, 4.39, 11.14], [-5.16, 1.6, 11.2], [-8.58, 0.62, 12.04], [-6.05, 3.4, 12.04], [-7.52, 2.05, 12.5], [-7.11, 4.83, 12.5], [-9.37, 0.19, 13.7], [-5.26, 2.97, 13.7], [-6.02, 1.09, 14.93], [-8.61, 3.86, 14.93], [-5.26, 4.76, 16.17], [-9.37, 1.98, 16.17], [-7.11, 2.9, 17.37], [-7.52, 0.12, 17.37], [-6.05, 4.33, 17.82], [-8.58, 1.55, 17.82], [-5.18, 0.59, 18.67], [-9.45, 3.37, 18.67], [-7.01, 4.51, 19.73], [-7.62, 1.73, 19.73], [-6.14, 0.77, 20.58], [-8.48, 3.55, 20.58], [-5.08, 2.2, 21.04], [-9.55, 4.98, 21.04], [-6.93, 0.34, 22.23], [-7.7, 3.12, 22.23], [-8.46, 1.24, 23.47], [-6.17, 4.01, 23.47], [-7.7, 4.91, 24.71], [-6.93, 2.13, 24.71], [-9.55, 3.05, 25.91], [-5.08, 0.27, 25.91], [-8.48, 4.47, 26.37], [-6.15, 1.69, 26.36], [-7.59, 0.72, 27.26], [-7.02, 3.49, 27.2], [-9.47, 4.69, 28.24], [-5.18, 1.88, 28.28], [-8.58, 0.94, 29.17], [-5.97, 3.64, 29.1], [-7.51, 2.37, 29.65], [-7.19, 5.01, 29.67], [-9.27, 0.46, 30.78], [-5.13, 3.32, 30.69], [-8.29, 4.26, 31.48], [-9.27, 1.81, 58.15], [-7.65, 0.89, 56.46], [-9.27, 1.81, 54.77], [-7.64, 0.87, 51.45], [-9.27, 1.79, 49.76], [-7.64, 0.87, 48.07], [-9.26, 1.8, 44.82], [-7.64, 0.88, 43.12], [-9.26, 1.8, 41.43], [-7.65, 2.7, 38.04], [-9.27, 3.62, 36.34], [-7.64, 2.69, 34.67], [-2.77, 1.81, 58.15], [-1.14, 0.89, 56.46], [-2.77, 1.81, 54.77], [-1.14, 0.87, 51.45], [-2.77, 1.79, 49.76], [-1.14, 0.87, 48.07], [-2.76, 1.8, 44.82], [-1.14, 0.88, 43.12], [-2.76, 1.8, 41.43], [-1.15, 2.71, 38.04], [-2.77, 3.62, 36.34], [-1.14, 2.7, 34.64], [-1.14, 4.58, 58.15], [-9.27, 3.66, 56.46], [-1.14, 4.58, 54.77], [-9.27, 3.65, 51.45], [-1.14, 4.57, 49.76], [-9.27, 3.65, 48.07], [-1.14, 4.58, 44.82], [-9.26, 3.66, 43.12], [-1.14, 4.58, 41.43], [-9.27, 5.47, 38.04], [-1.14, 0.85, 36.36], [-9.28, 5.48, 34.66], [-6.02, 1.81, 58.15], [-4.4, 0.89, 56.46], [-6.02, 1.81, 54.77], [-4.39, 0.87, 51.45], [-6.02, 1.79, 49.76], [-4.39, 0.87, 48.07], [-6.01, 1.8, 44.82], [-4.39, 0.88, 43.12], [-6.01, 1.8, 41.43], [-4.39, 2.71, 38.04], [-6.02, 3.62, 36.35], [-4.4, 2.7, 34.66], [-4.39, 4.58, 58.15], [-2.77, 3.66, 56.46], [-4.4, 4.58, 54.77], [-2.77, 3.65, 51.45], [-4.39, 4.57, 49.76], [-2.77, 3.65, 48.07], [-4.39, 4.58, 44.82], [-2.76, 3.66, 43.12], [-4.39, 4.58, 41.43], [-2.77, 5.48, 38.04], [-4.4, 0.85, 36.36], [-2.77, 5.49, 34.67], [-7.64, 4.58, 58.15], [-6.02, 3.66, 56.46], [-7.65, 4.58, 54.77], [-6.02, 3.65, 51.45], [-7.64, 4.57, 49.76], [-6.02, 3.65, 48.07], [-7.64, 4.58, 44.82], [-6.01, 3.66, 43.12], [-7.64, 4.58, 41.43], [-6.02, 5.47, 38.05], [-7.64, 0.84, 36.36], [-6.02, 5.48, 34.65]], "largest_force_eV_per_A": 0.018}, "notes_on_the_results": {"warnings": ["SnNb₂O₆'s bare levels, and so the dipole, are those of its partly filled plane, and may be far from a real surface's. So may the line-up, where the crystals hardly bond.", "The joined cell has rearranged, moving an atom of Se in WSe₂ by 1.8 Å, and another search could end elsewhere.", "Alone, the slab of WSe₂ has rearranged, moving an atom of Se by 1.8 Å, much as in the joined cell. Its bare levels are that slab's, and the work is measured against it."]}, "run_times": ["structure search with the learned potential PET-MAD and D3 (180 atoms): 483 s on 16 vCPUs (AMD EPYC).", "r²SCAN+rVV10 potentials and edges of a bulk crystal in our DFT code, 2 runs (6 to 18 atoms): 6 to 25 s each on 16 vCPUs (AMD EPYC, Intel Xeon).", "HSE06 band edges of a bulk crystal in our DFT code (18 atoms): 12 s on 60 vCPUs (AMD EPYC).", "HSE06 band edges of a bulk crystal in our DFT code (6 atoms): 15 s on 16 vCPUs (AMD EPYC).", "r²SCAN+rVV10 relaxation of a slab in our DFT code, 3 runs (72 to 180 atoms): 90 to 758 s each on 16 vCPUs (AMD EPYC, Intel Xeon).", "r²SCAN+rVV10 single point of a slab in our DFT code, 3 runs (72 to 180 atoms): 62 to 299 s each on 16 vCPUs (Intel Xeon)."]}